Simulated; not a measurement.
{"reaction": "RhH(PF3)4 + SiH2 → Rh(SiH3)(PF3)4", "what": "Insertion in the gas: SiH2 inserts into the Rh–H bond.", "about": "One reaction of two uncharged molecules in the gas. The first is a precursor for atomic layer or chemical vapour deposition, a fragment of one or the product of its earlier exchanges, and the other a co-reactant, etchant, by-product or radical that it may meet. Such reactions run where doses overlap, and are only analogues of those on a surface. The reaction was listed by rule, so the same pair may react faster in another way, and its molecules may never have been made. Each is taken as a monomer, though some, such as BH3 and many of Al's, dimerise. Formulas show which atoms are joined, and no multiple bonds.", "method": {"program": "PySCF 2.15.1, in Gaussian basis sets with density fitting. Elements beyond Kr have scalar-relativistic core potentials, and lighter ones no relativity.", "search": "The learned potential OrbMol-v2 searched each molecule's shapes, conformers and spins. It sought the path from random guesses with the bonds half made, and by drawing the free molecules together, and followed each saddle down on both sides. Isomers of one complex are taken to interconvert freely.", "structures": "The lowest few forms of each molecule and the lowest path's saddles were relaxed in ωB97X-D3(BJ), in def2-TZVP with def2-SVP on C and H. So were that path's intermediates, and the reactants' complex and the deepest one where the potential binds them by over 34 kJ/mol, in one whole spin. That functional also gave the harmonic vibrations (by finite differences), the dipoles, the Mayer bond orders and the Hirshfeld charges, whose free atoms are spherical, spin-restricted Hartree–Fock ones.", "energies": "Single points on those structures in def2-TZVPD, with no counterpoise correction. ωB97M-V is the main method, and each molecule has the spin that is lowest in it. Open shells are unrestricted, and so is a singlet saddle, pair's complex or molecule with a partly filled d shell, where ωB97X-D3(BJ) finds that lower. Those states were tested for stability only in that functional, from which the others start. The d⁰ molecules of Cr, Ru and Os were tested too, unless a doubt says otherwise, but are taken as open shells only where all four functionals prefer that by 8 kJ/mol or more, since exact exchange favours it. Other singlet molecules are restricted and untested. r²SCAN has no exact exchange, and usually puts barriers too low. Spin–orbit coupling is left out, but for the levels of free O, OH and halogen atoms, which are from separate first-order PBE0 runs in our DFT code.", "thermal_terms": "Ideal gases at 1 bar, of rigid rotors with unscaled harmonic vibrations, each in one conformer. The entropy of modes under about 100 cm⁻¹ is damped by Grimme's formula. All the methods share these terms.", "rates": "Transition-state theory from the free reactants over each saddle, with Eckart's tunnelling. That is in series with their meeting, as hard spheres 5 Å across, and with the products' parting, by detailed balance with such a meeting (or for a single product, with its falling apart at kT/h). They're forward rates, in the limit of high pressure, with any complex in a steady state. An error of 10 kJ/mol changes one eightfold at 300 °C. The shared entropies' error can be tenfold too, and isn't in the spread."}, "known_errors": ["Against measurements on small molecules, ωB97M-V missed three of our five marks. Its reaction enthalpies are off by 7 kJ/mol on average (8%) in 27 cases with no transition metal, which passed, and by 20 (24%) in 14 with one, which missed. Its 16 rates of abstraction are off threefold on average, which passed. Its 12 other rates are off twentyfold, and their changes between like cases by 106%, which missed. The worst are its only two of transition metals: Ti(NMe2)4 with NH3 is ten million times too slow, for no known reason, and Fe(CO)4 with H2, which changes spin, 20,000 times too fast. Its 20 activation energies are off by 7 kJ/mol (42%), which missed. In that order CCSD(T), which lacks that Ti case, is off by 6%, 16%, elevenfold, eightfold and 21%. Four more cases have no calculated rate. Nearly all the rates are of silanes and germanes, and none is of Mo, W, Ru, Rh or Ir, nor of an exchange between centres, a silylation, an addition to an oxo or a transfer of O.", "In 47 random cases with a rate, most of them small, a separate search from other random starts gave one over ten times higher in 1 (2%), by 300,000 times, and over ten times lower in 2.", "DFT refines only the potential's lowest saddle for a stage, unless that fails. "], "molecules": {"RhH(PF3)4": {"spin": "singlet", "reacting_bonds": ["Rh–H 1.59 Å, order 0.77"], "charges_e": ["Rh -0.02"], "dipole_D": 0.47, "symmetry_number": 3}, "SiH2": {"spin": "singlet", "dipole_D": 0.27, "symmetry_number": 2}, "Rh(SiH3)(PF3)4": {"spin": "singlet", "reacting_bonds": ["Rh–Si 2.42 Å, order 0.77", "Si–H 1.49 Å, order 0.94"], "charges_e": ["Rh -0.04", "Si +0.12"], "dipole_D": 0.69, "symmetry_number": 3}}, "the_parted_bond_in_the_product": "Rh–H 3.27 Å, order 0.00", "reaction_enthalpy_at_298_K_kJ_mol": {"ωB97M-V": -262.2, "PW6B95-D3(BJ)": -275.6, "PBE0-D3(BJ)": -282.9, "r²SCAN-D4": -287.3, "range": "25.1 kJ/mol, 9% of their mean size", "signs": "agree"}, "of_which_zero_point_kJ_mol": 19.2, "reaction_entropy_at_298_K_J_mol_K": -176.6, "ωB97M-V_reaction_free_energy_at_1_bar_kJ_mol": {"100 °C": -196.3, "200 °C": -178.6, "300 °C": -161.1, "400 °C": -143.7}, "paths": [{"whole_spin": "singlet", "tries": 152, "path": "The lowest found. A lower one may exist.", "stages": [{"saddle_between": "the reactants' complex and the product, by descents in DFT", "imaginary_mode_cm-1": "116i", "enthalpy_over_the_free_reactants_at_298_K_kJ_mol": {"ωB97M-V": -39.3, "PW6B95-D3(BJ)": -61.3, "PBE0-D3(BJ)": -69.0, "r²SCAN-D4": -74.2, "range": "34.9 kJ/mol, 57% of their mean size", "signs": "agree"}, "of_which_zero_point_kJ_mol": 10.1, "entropy_at_298_K_J_mol_K": -168.3, "parting": ["Rh–H 1.67 Å, order 0.53"], "forming": ["Rh–Si 2.91 Å, order 0.31", "Si–H 1.88 Å, order 0.32"], "other_bonds_between_the_two": ["P–Si 2.78 Å, order 0.36"], "charge_on_the_first_reactants_atoms_e": 0.14, "structure_Å": "Rh 0.00 0.00 0.00; F 1.31 -3.02 -0.89; P 1.30 -1.48 -1.13; F 0.75 -1.60 -2.62; F 2.77 -1.21 -1.57; F -1.55 -2.23 1.81; P -1.65 -0.78 1.26; F -3.10 -0.84 0.68; F -1.97 -0.06 2.61; F -2.07 -0.80 -2.37; P -1.27 0.38 -1.75; F -0.64 0.98 -3.03; F -2.43 1.39 -1.55; F 0.14 3.18 -0.80; P 0.69 2.10 0.19; F 0.43 2.86 1.53; F 2.20 2.42 0.06; H 0.72 -0.03 1.50; Si 2.19 -1.20 1.49; H 2.77 0.08 2.02; H 1.38 -1.65 2.68"}], "lowest_complexes_found": [{"what": "the reactants' complex", "enthalpy_over_the_free_reactants_at_298_K_kJ_mol": {"ωB97M-V": -45.3, "PW6B95-D3(BJ)": -65.5, "PBE0-D3(BJ)": -68.1, "r²SCAN-D4": -72.0, "range": "26.7 kJ/mol, 43% of their mean size", "signs": "agree"}, "entropy_at_298_K_J_mol_K": -170.7, "parting": ["Rh–H 1.59 Å, order 0.78"], "forming": ["Rh–Si 2.77 Å, order 0.47", "Si–H 3.36 Å, order 0.00"], "charge_on_the_first_reactants_atoms_e": 0.29}]}], "rates": {"°C": [100, 200, 300, 400], "log10_rate_constant_cm3_per_molecule_and_s": {"ωB97M-V": [-9.9, -10.7, -11.2, -11.6], "PW6B95-D3(BJ)": [-9.4, -9.4, -9.6, -10.0], "PBE0-D3(BJ)": [-9.4, -9.3, -9.4, -9.6], "r²SCAN-D4": [-9.4, -9.3, -9.3, -9.4], "range": [0.5, 1.4, 1.9, 2.2]}, "ωB97M-V_log10_chance_per_collision": [-0.5, -1.3, -2.0, -2.4], "ωB97M-V_limited_at_300_°C_by": "a saddle", "ωB97M-V_tunnelling_factor_at_the_highest_saddle": [1.0, 1.0, 1.0, 1.0]}, "doubts": ["A single product has to lose its energy in collisions, so at a reactor's low pressure the rate can be far lower, or the product may fall apart in another way.", "Some of these results are doubtful; see the notes after them."], "notes_on_the_results": {"doubts": ["DFT didn't confirm the potential's lowest saddle for a stage of the singlet path, so the one given is from its next, which was up to 39 kJ/mol higher.", "Its highest saddle lies below the free reactants in electronic energy, where transition-state theory overstates the rate. No barrier was sought on the way into the complex before it."]}, "run_times": ["search over shapes, conformers and spins, with the learned potential OrbMol-v2, 3 runs (3 to 21 atoms): 13 to 80 s each on 4 vCPUs (AMD EPYC, Intel Xeon).", "ωB97X-D3(BJ) relaxations and vibrations, and single points in four functionals, in PySCF, 2 runs (18 to 21 atoms): 2,967 to 6,787 s each on 32 vCPUs (AMD EPYC, Intel Xeon).", "ωB97X-D3(BJ) relaxations and vibrations, and single points in four functionals, in PySCF (3 atoms): 13 s on 4 vCPUs (AMD EPYC).", "search for a reaction's path, with the learned potential OrbMol-v2, 2 runs (21 atoms): 546 to 1,219 s each on 16 vCPUs (AMD EPYC).", "a saddle search in PySCF, with no result as it passed its time limit: 60,004 s on 32 vCPUs (AMD EPYC).", "ωB97X-D3(BJ) saddle search and vibrations, and single points in four functionals, in PySCF (21 atoms): 51,057 s on 60 vCPUs (Intel Xeon).", "ωB97X-D3(BJ) relaxation of a complex, its vibrations, and single points in four functionals, in PySCF (21 atoms): 10,372 s on 32 vCPUs (AMD EPYC)."]}